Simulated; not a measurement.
{"series": "Competing phases: perovskite BaTiO₃ with n times 1 Na for Ba and 1 Nb for Ti, with its cations in a quasi-random order, stress-free", "what_changes": "the share", "about": "These values are gathered from the members' own records, and the series may have further members that aren't given here. A pair of members is compared in the methods that have both. The methods disagree on it if two put it in opposite orders, each by more than any stated margin, and it's otherwise too close to tell if one is within that margin. Signs are counted likewise. A percentage is null where the mean size is within the margin. Agreement between methods doesn't show that they're right.", "quantities": [{"quantity": "its energy over the compounds into which it could split, in meV per formula unit", "methods_and_checks": ["DFT in VASP at 0 K, in small ordered cells, from structures that the learned potential PET-MAD proposed. Each functional has its own relaxations, but for HSE06, which is on the r²SCAN+rVV10 structures. For such cells it has no check against measurements. A doped cell is one arrangement in one shape of cell, either of which can decide the sign of a change."], "members": [{"member": "n = 1 in 8 formula units, Ba₇NaTi₇NbO₂₄", "r²SCAN+rVV10": 46.9, "PBEsol": 29.4, "LDA": 37.8, "HSE06": 34.7}, {"member": "n = 2 in 8 formula units, Ba₆Na₂Ti₆Nb₂O₂₄", "note": "As the cell repeats, its added Na and Nb atoms form endless rows of sites under 4 Å apart.", "r²SCAN+rVV10": 87.2, "PBEsol": 55.7, "LDA": 72.9, "HSE06": 60.7}, {"member": "n = 4 in 8 formula units, Ba₄Na₄Ti₄Nb₄O₂₄", "note": "As the cell repeats, its added Na and Nb atoms form an endless network of sites under 4 Å apart.", "r²SCAN+rVV10": 144.2, "PBEsol": 88.8, "LDA": 118.0, "HSE06": 95.9}], "agreement": {"margin": 1.5, "all methods": {"on_each_member's_sign": {"agree": 3, "disagree": 0}, "on_each_pair's_order": {"agree": 3, "disagree": 0}}, "PBEsol against r²SCAN+rVV10": {"on_each_member's_sign": {"agree": 3, "disagree": 0}, "on_each_pair's_order": {"agree": 3, "disagree": 0}, "mean_difference": -34.8, "mean_absolute_difference_as_percent_of_the_mean_size": 37.5, "mean_absolute_difference_in_changes_between_members_as_percent_of_their_mean_size": 39.0}, "LDA against r²SCAN+rVV10": {"on_each_member's_sign": {"agree": 3, "disagree": 0}, "on_each_pair's_order": {"agree": 3, "disagree": 0}, "mean_difference": -16.5, "mean_absolute_difference_as_percent_of_the_mean_size": 17.8, "mean_absolute_difference_in_changes_between_members_as_percent_of_their_mean_size": 17.6}, "HSE06 against r²SCAN+rVV10": {"on_each_member's_sign": {"agree": 3, "disagree": 0}, "on_each_pair's_order": {"agree": 3, "disagree": 0}, "mean_difference": -29.0, "mean_absolute_difference_as_percent_of_the_mean_size": 31.3, "mean_absolute_difference_in_changes_between_members_as_percent_of_their_mean_size": 37.1}}}]}